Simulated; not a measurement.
{"series": "Local modes of O_Se–H_i in bulk 2H-WSe₂, by charge", "what_changes": "the charge", "about": "These values are gathered from the members' own records, and the series may have further members that aren't given here. A pair of members is compared in the methods that have both. The methods disagree on it if two put it in opposite orders, each by more than any stated margin, and it's otherwise too close to tell if one is within that margin. Signs are counted likewise. A percentage is null where the mean size is within the margin. Agreement between methods doesn't show that they're right.", "quantities": [{"quantity": "the harmonic wavenumber of the highest local vibrational mode of the defect's light atoms and their neighbours, in cm⁻¹", "methods_and_checks": ["Plane-wave PAW DFT in VASP, by finite displacements, in cells of 64 to 224 sites. Each method relaxes the defect itself, on one fixed lattice. A mode counts as local only outside the host's phonon bands, so a defect with none may still vibrate faster than one whose mode lies in a gap between them. Another method's value is for the mode that is highest in r²SCAN, though it may not be that method's own highest. It's r²SCAN's value times their ratio, which may be from a smaller cell or fewer k-points. A small v is a vacancy. For modes of H, r²SCAN passed a check against 43 measured lines, mostly stretches, in Si, Ge, III–V and II–VI compounds and oxides. Taking the anharmonic fundamental where one is given, it was 3.3% off on average and 12% at worst, and its changes between defects in one host were 15% off, with the right sign in all 61 that were over 3%. Ten of those stretches have only a harmonic value, which was 5% too high on average. With the same anharmonic shifts, HSE06 was about 4% off (mostly too high), PBEsol 6% (mostly too low) and RPBE 3%."], "members": [{"member": "0", "note": "In r²SCAN it lies 958% above the host's phonon bands. The light atom with the largest share is H (94%), which is nearest to O at 0.98 Å. A small gap between its levels may soften it.", "r²SCAN": 3314.0, "HSE06": 3433.0, "PBEsol": 3085.0, "RPBE": 3214.0}, {"member": "+1", "note": "In r²SCAN it lies 1057% above the host's phonon bands. The light atom with the largest share is H (94%), which is nearest to O at 0.97 Å.", "r²SCAN": 3624.0, "HSE06": 3705.0, "PBEsol": 3484.0, "RPBE": 3562.0}], "agreement": {"margin": 10.0, "all methods": {"on_each_member's_sign": {"agree": 2, "disagree": 0}, "on_each_pair's_order": {"agree": 1, "disagree": 0}}, "HSE06 against r²SCAN": {"on_each_member's_sign": {"agree": 2, "disagree": 0}, "on_each_pair's_order": {"agree": 1, "disagree": 0}, "mean_difference": 100.0, "mean_absolute_difference_as_percent_of_the_mean_size": 2.9, "mean_absolute_difference_in_changes_between_members_as_percent_of_their_mean_size": 12.3}, "PBEsol against r²SCAN": {"on_each_member's_sign": {"agree": 2, "disagree": 0}, "on_each_pair's_order": {"agree": 1, "disagree": 0}, "mean_difference": -184.0, "mean_absolute_difference_as_percent_of_the_mean_size": 5.3, "mean_absolute_difference_in_changes_between_members_as_percent_of_their_mean_size": 28.7}, "RPBE against r²SCAN": {"on_each_member's_sign": {"agree": 2, "disagree": 0}, "on_each_pair's_order": {"agree": 1, "disagree": 0}, "mean_difference": -81.0, "mean_absolute_difference_as_percent_of_the_mean_size": 2.3, "mean_absolute_difference_in_changes_between_members_as_percent_of_their_mean_size": 12.3}}}]}